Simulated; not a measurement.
{"formula": "Y6Sn5", "space_group": "Ibam", "property": "electric field gradients and quadrupole couplings", "method": {"name": "r²SCAN", "program": "dft", "known_error": "In our tests on 74 crystals, 83 quadrupole couplings of various elements lay typically 10% from the measured ones, and within 25% four times in five, though small ones can be far off."}, "notes": ["The gradients are for atoms at rest. Vzz is the tensor's principal value of largest size. A site's number counts its element's sites in the structure's order.", "Spin–orbit coupling is left out, which can move the gradients at and beside Sn. In our tests it moved some heavy elements' by next to nothing, and Bi's in Bi₂Se₃ by over half."], "caution": "Some of these results are doubtful; see the notes after them.", "values": {"sites": {"Y1": {"Vzz_1e21_V_per_m2": 4.13, "asymmetry": 0.19}, "Y2": {"Vzz_1e21_V_per_m2": -5.63, "asymmetry": 0.4}, "Y3": {"Vzz_1e21_V_per_m2": 4.53, "asymmetry": 0.4}, "Sn1": {"Vzz_1e21_V_per_m2": 23.2, "asymmetry": 0.53, "Vzz_axis": "along c (towards a neighbouring Sn)"}, "Sn2": {"Vzz_1e21_V_per_m2": -15.1, "asymmetry": 0.67, "Vzz_axis": "at 67° to its shortest bond (to Y)"}, "Sn3": {"Vzz_1e21_V_per_m2": -10.5, "asymmetry": 0.75, "Vzz_axis": "at 34° to its shortest bond (to Y)"}}}, "structure": {"cell": {"a": 9.331, "b": 20.279, "c": 6.54}, "sites": [["Y", "8g", 0, 0.3039, 0.25], ["Y", "8j", 0.1158, 0.1398, 0], ["Y", "8j", 0.2331, 0.4424, 0], ["Sn", "4a", 0, 0, 0.25], ["Sn", "8j", 0.0957, 0.5764, 0], ["Sn", "8j", 0.1955, 0.7949, 0]], "relaxed_in": "r²SCAN", "starting_structure": "a guess, made by putting other elements into another crystal's structure, and relaxing or resizing it with learned potentials"}, "ground_state": {"method": "r²SCAN", "program": "dft", "energy_above_hull_meV_per_atom": 25, "magnetic_order": "none"}, "notes_on_the_results": {"notes": ["By Löwdin's projections, Sn1's p orbital along the axis of Vzz holds 0.83 electrons, and the two across it 1.16 each on average; Sn2's p orbital along the axis of Vzz holds 1.13 electrons, and the two across it 0.99 each on average; Sn3's p orbital along the axis of Vzz holds 1.14 electrons, and the two across it 1.07 each on average. These counts move charge from anions to cations, so they compare only between sites with like neighbours, and to about 0.03 electron. In our tests such counts followed large changes of a gradient, but not always those of about 10%.", "At Y1, Y2 and Y3, a coarser mesh of k-points may change the gradient by up to a quarter, or by 0.04 × 10²¹ V/m² where it is small."]}, "run_times": {"this_property": ["r²SCAN single point with electric field gradients, 2 runs (22 atoms): 18 s (144 k-points) and 31 s (320 k-points) on 16 vCPUs (AMD EPYC).", "r²SCAN single point (22 atoms, 144 k-points): 28 s on 16 vCPUs (AMD EPYC).", "Together these used 21 vCPU-minutes."]}}